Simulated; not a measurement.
{"step": "Al(CH3)2Cl* → Al(CH3)2* + Cl*", "face": "Rh(211)", "method": "r²SCAN+rVV10 single points in two plane-wave PAW programs, our DFT code and VASP 6.6.1 (at 600 eV, mostly on its GW or hard potentials, with real-space projectors and from a rough start in RPBE), on a saddle and the minima on its two sides, as rev-vdW-DF2 made them from a learned potential's path. They share the slab of 72 atoms, the k-mesh and the smearing. Both values are without spin, so that they can be compared. rev-vdW-DF2 found no moment at the saddle, though r²SCAN may have a lower, magnetic state. The minima needn't be the lowest states of the reactants and products, and a star marks what is adsorbed. This tests the programs, and says nothing of the functional's own error.", "bonded": {"before": "Al to 3 Rh; C to 1 Rh; Cl to 1 Rh", "top": "Al to 3 Rh; C to 1 Rh; Cl to 1 Rh", "after": "Al to 3 Rh; C to 1 Rh; Cl to 2 Rh"}, "top_above_the_minimum_before_it_eV": {"our DFT code": 0.056, "VASP": 0.06, "difference": "0.004 eV, of values near zero"}, "top_above_the_minimum_after_it_eV": {"our DFT code": 0.153, "VASP": 0.153, "difference": "0.000 eV, 0.0% of their mean size"}, "run_times": ["r²SCAN+rVV10 single point on a slab in our DFT code, with a search for lower electronic states, 3 runs (82 atoms): 256 to 1,360 s each on 16 vCPUs (AMD EPYC, Intel Xeon)."]}